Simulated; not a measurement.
{"property": "nucleation of a metal on a surface: a small cluster, flat against heaped", "metal": "W", "atoms": 5, "substrate": "bare MgO(100)", "series": ["W clusters on bare MgO(100), by the number of atoms", "Clusters of 5 atoms on bare MgO(100), by the metal", "Clusters of 5 W atoms, by the substrate"], "slab": "The slab was cut from the bulk crystal, with 3 planes, of which the lowest is held. Its back is bare and relaxed. Its cell has 96 atoms.", "method": "Plane-wave PAW DFT, with a dipole correction, a 2×2 k-mesh shifted off Γ and 0.03 eV of Gaussian smearing, from which the energies are extrapolated to none. r²SCAN+rVV10 (cutoff 570 eV) chose the structures. PBEsol (510 eV) and rev-vdW-DF2 (510 eV) relaxed those again wherever they give a value, with no wider search. All are on r²SCAN+rVV10's lattice. In the DFT code each final energy had a search for lower electronic states with collinear spins, which doesn't try every magnetic order. There is no spin–orbit, zero-point or thermal term, and no vibrations were calculated. The free atom is in each method's lowest state, which needn't be the real atom's.", "search": "The learned potentials PET-MAD-S v1.6.0 and PET-OMat-S v1.0.0 (with D3) and a third one relaxed 510 random, grown and altered starts, and any that split or came within 4.3 Å of its periodic image was dropped. r²SCAN+rVV10 at 450 eV on a 1×1 k-mesh shifted off Γ began to relax 22 of their low structures, and went on with 5, of which 3 had the full settings. A potential also chose some of the relaxations' steps, but every structure here ends on DFT's own forces (at most 0.06 eV/Å, or 0.08 in the other relaxed methods).", "definitions": "A cluster is heaped if an atom sits on top of others, or stands over 1.2 Å above one and clearly further from the slab, so an upright one counts. Any other is called flat, and can be tilted, puckered or even three-dimensional. Either may be a saddle. One under which a bond of the slab has parted counts apart, as reacted. Reactions, alloying and defects weren't searched for. But for their difference, the energies are of the lower of flat and heaped, and a positive binding is a gain.", "known_errors": "This method missed our own marks against measurements. In r²SCAN+rVV10, dimers' binding on metals had a median error of 47% (0.09 eV; always guessing the measured median gives 34%), too strong in 6 of 14, with the right sign in 10 of 11 changes over 0.1 eV. Lone atoms' binding, nearly all on metals, had a median error of 26% (0.53 eV; always guessing the measured median gives 15%), too strong in 21 of 26, with the right sign in 48 of 62 changes over 0.1 eV. Whether the flat cluster of six is the lower gave the observed wetting in 50 of 59 pairs, and wrongly said 'wets' in 9 and 'does not wet' in 0, while guessing that metals alone are wetted gets 50. No nitride, silica or passivated face was among these. A search of twice the effort from another seed, on 25 random pairs of this sort, ended over 0.1 eV lower for 8 of 129 structures and as much higher for 1 (by at most 1.2 eV, or 11% of that one's binding against free atoms). It found 6 forms that the first hadn't, and missed 3. With a denser mesh (and a metal one layer thicker) or a wider sheet, the binding per atom of 12 clusters of four against free atoms moved by at most 0.09 eV (2%). Heaped less flat moved by at most 0.11 eV (10% of its mean size), but for one case whose new search missed the lowest heap, by 2.0 eV.", "doubts": ["Some of these results are doubtful; see the notes after them."], "note": "Its flat form's atoms differ in height by 1.1 Å, so that form isn't a level layer.", "energies_eV": {"heaped less flat, for the whole cluster (positive if flat is lower)": {"r²SCAN+rVV10": -2.19, "PBEsol": -2.3, "rev-vdW-DF2": -2.32}, "binding per atom, against lone adatoms": {"r²SCAN+rVV10": 3.34, "PBEsol": 3.97, "rev-vdW-DF2": 3.68}, "binding of the last atom, against a lone adatom": {"r²SCAN+rVV10": 4.82, "PBEsol": 5.51, "rev-vdW-DF2": 5.22}, "energy per atom over the bulk metal": {"r²SCAN+rVV10": 3.64, "PBEsol": 3.53, "rev-vdW-DF2": 3.38}, "binding per atom, against free atoms": {"r²SCAN+rVV10": 4.72, "PBEsol": 5.62, "rev-vdW-DF2": 5.35}, "binding against two clusters, of 3 and 2 atoms": {"r²SCAN+rVV10": 5.74, "PBEsol": 6.09, "rev-vdW-DF2": 5.78}}, "agreement_on_the_sign": {"heaped less flat, for the whole cluster (positive if flat is lower)": "all 3 methods agree", "binding per atom, against lone adatoms": "all 3 methods agree"}, "structures_in_r²SCAN+rVV10": {"surface_cell_ang": [[11.87, 0.0], [0.0, 11.87]], "flat": {"shape": "three-dimensional", "raised_atoms": 0, "distances_between_neighbours_ang": [2.3, 2.36, 2.39, 2.41, 2.46, 2.5, 2.79], "each_atom's_nearest_in_the_slab_ang": ["O 2.11", "O 2.12", "O 2.15", "Mg 3.08", "O 2.16"], "heights_over_the_clean_slab's_highest_atom_but_H_ang": [2.15, 2.13, 2.13, 3.24, 2.16], "largest_move_of_a_slab_atom_but_H_ang": 0.26, "bader_charge_e": -0.37, "atoms'_Hirshfeld_moments_muB": [-0.4, 0.8, 0.3, 0.8, 0.3], "moment_of_the_cell_muB": 2.0, "highest_filled_and_lowest_empty_level_on_the_mesh_from_the_vacuum_eV": [-3.99, -3.28], "binding_within_the_cluster_lifted_off_and_frozen_eV": 16.16, "binding_of_that_frozen_cluster_to_the_slab_eV": 5.23, "distance_to_its_periodic_image_ang": 7.8, "atoms_from_its_middle_ang": ["W 1.60 -0.94 -0.21", "W -0.85 -1.43 -0.23", "W -0.42 0.99 -0.23", "W -2.31 0.05 0.87", "W 1.97 1.33 -0.20"], "nearest_slab_atoms_ang": ["O 2.10 -1.53 -2.17", "O -0.98 -1.64 -2.34", "O -0.87 1.45 -2.28", "O 2.16 1.51 -2.35", "Mg 0.57 -0.04 -2.52", "Mg -2.55 -0.05 -2.20", "Mg 0.61 3.04 -2.30", "Mg 3.66 -0.01 -2.33", "Mg 0.58 -3.13 -2.34", "Mg -2.48 -3.08 -2.37", "Mg 3.62 3.00 -2.40"]}, "heaped": {"shape": "three-dimensional", "raised_atoms": 1, "distances_between_neighbours_ang": [2.28, 2.28, 2.43, 2.44, 2.44, 2.44, 2.44, 2.92, 2.92], "each_atom's_nearest_in_the_slab_ang": ["O 4.94", "O 2.04", "Mg 3.29", "Mg 3.29", "O 2.04"], "heights_over_the_clean_slab's_highest_atom_but_H_ang": [4.84, 2.18, 3.37, 3.37, 2.18], "largest_move_of_a_slab_atom_but_H_ang": 0.23, "bader_charge_e": -0.2, "atoms'_Hirshfeld_moments_muB": [0.0, 0.0, 0.2, -0.2, 0.0], "moment_of_the_cell_muB": 0.0, "highest_filled_and_lowest_empty_level_on_the_mesh_from_the_vacuum_eV": [-3.51, -2.71], "binding_within_the_cluster_lifted_off_and_frozen_eV": 19.07, "binding_of_that_frozen_cluster_to_the_slab_eV": 4.52, "distance_to_its_periodic_image_ang": 8.4, "atoms_from_its_middle_ang": ["W 0.00 0.00 1.65", "W 1.22 0.00 -1.01", "W 0.00 -1.75 0.18", "W 0.00 1.75 0.18", "W -1.22 0.00 -1.01"], "nearest_slab_atoms_ang": ["O 1.63 0.00 -3.01", "O -1.63 0.00 -3.01", "Mg 0.00 -1.68 -3.11", "Mg 0.00 1.68 -3.11", "Mg -3.05 -1.55 -3.21", "Mg -3.05 1.55 -3.21", "Mg 3.05 1.55 -3.21", "Mg 3.05 -1.55 -3.21"]}}, "lone_adatom": {"binding_against_the_free_atom_eV": {"r²SCAN+rVV10": 1.38, "PBEsol": 1.65, "rev-vdW-DF2": 1.67}, "in_r²SCAN+rVV10": {"each_atom's_nearest_in_the_slab_ang": ["O 2.01"], "heights_over_the_clean_slab's_highest_atom_but_H_ang": [2.15], "largest_move_of_a_slab_atom_but_H_ang": 0.14, "bader_charge_e": -0.14, "atoms'_Hirshfeld_moments_muB": [3.7], "moment_of_the_cell_muB": 4.0, "highest_filled_and_lowest_empty_level_on_the_mesh_from_the_vacuum_eV": [-3.79, -2.11]}}, "free_atom's_unpaired_electrons": {"r²SCAN+rVV10": 6.0, "PBEsol": 6.0, "rev-vdW-DF2": 6.0, "HSE06+D3(BJ)": 6.0}, "bulk_metal_cohesive_energy_eV": {"r²SCAN+rVV10": 8.35, "PBEsol": 9.14, "rev-vdW-DF2": 8.73}, "clean_slab_in_r²SCAN+rVV10": {"band_edges_from_the_vacuum_on_a_2x2_mesh_through_Gamma_eV": [-5.46, -1.36]}, "other_runs": "Those of the lone adatom, the clean slab and the other references are in this pair's record of two atoms, and each smaller cluster's in its own.", "notes_on_the_results": {"doubts": ["The program questioned the state or energy of the flat cluster of 4 in HSE06+D3(BJ) (uncompensated_moments)."]}, "run_times": ["relaxations with a learned potential, and not DFT, 5 runs (101 atoms): 1 to 26 s each on one shared H100.", "search for a cluster's structures on the learned potential PET-MAD-S v1.6.0 (101 atoms): 611 s on 8 vCPUs (AMD EPYC).", "search for a cluster's structures on the learned potential PET-OMat-S v1.0.0 (101 atoms): 860 s on 8 vCPUs (AMD EPYC).", "r²SCAN+rVV10 points of a first look at a cluster, in the DFT code, 9 runs (101 atoms): 431 to 1,376 s each on 8 vCPUs (AMD EPYC, AMD EPYC 9755, Intel Xeon).", "r²SCAN+rVV10 points of a first look at a cluster (first steps chosen on PET-OMat-S v1.0.0, corrected to them), in the DFT code, 8 runs (101 atoms): 480 to 938 s each on 8 vCPUs (AMD EPYC, AMD EPYC 9755, Intel Xeon).", "r²SCAN+rVV10 points of a first look at a cluster (first steps chosen on PET-MAD-S v1.6.0, corrected to them), in the DFT code, 5 runs (101 atoms): 534 to 1,338 s each on 8 vCPUs (AMD EPYC, Intel Xeon).", "r²SCAN+rVV10 points that relax a cluster (first steps chosen on PET-MAD-S v1.6.0, corrected to them), in the DFT code (101 atoms): 686 s on 8 vCPUs (Intel Xeon).", "r²SCAN+rVV10 points that relax a cluster, in the DFT code, 3 runs (101 atoms): 210 to 291 s each on 8 vCPUs (AMD EPYC).", "r²SCAN+rVV10 points that relax a cluster (first steps chosen on PET-OMat-S v1.0.0, corrected to them), in the DFT code (101 atoms): 2,769 s on 8 vCPUs (Intel Xeon).", "r²SCAN+rVV10 points that relax a cluster, with the search for lower states (first steps chosen on PET-MAD-S v1.6.0, corrected to them), in the DFT code (101 atoms): 3,429 s on 16 vCPUs (AMD EPYC).", "r²SCAN+rVV10 points that relax a cluster, with the search for lower states, in the DFT code, 2 runs (101 atoms): 1,014 to 1,572 s each on 16 vCPUs (AMD EPYC).", "PBEsol points that relax a cluster, with the search for lower states (first steps chosen on PET-MAD-S v1.6.0, corrected to them), in the DFT code (101 atoms): 443 s on 16 vCPUs (Intel Xeon).", "rev-vdW-DF2 points that relax a cluster, with the search for lower states (first steps chosen on PET-MAD-S v1.6.0, corrected to them), in the DFT code (101 atoms): 582 s on 16 vCPUs (AMD EPYC).", "r²SCAN+rVV10 single points of a cluster lifted off its slab, with the search for lower states, in the DFT code, 2 runs (5 atoms): 311 to 538 s each on 8 vCPUs (AMD EPYC).", "PBEsol points that relax a cluster, with the search for lower states, in the DFT code (101 atoms): 489 s on 16 vCPUs (AMD EPYC 9755).", "rev-vdW-DF2 points that relax a cluster, with the search for lower states, in the DFT code (101 atoms): 484 s on 16 vCPUs (Intel Xeon)."]}